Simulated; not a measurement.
{"series": "The (100) films of NiSi2 (fluorite) with both faces ending in Si", "what_changes": "the thickness", "about": "These values are gathered from the members' own records, and the series may have further members that aren't given here. A pair of members is compared in the methods that have both. The methods disagree on it if two put it in opposite orders, each by more than any stated margin, and it's otherwise too close to tell if one is within that margin. Signs are counted likewise. A percentage is null where the mean size is within the margin. Agreement between methods doesn't show that they're right.", "quantities": [{"quantity": "the ballistic conductance per area along [011], in 1/(fΩ m²)", "methods_and_checks": ["Plane-wave DFT in VASP, for perfect, free-standing cuts through the crystal, relaxed in r²SCAN in their shortest repeat, and scaled to each other method's lattice. Sizes are nominal. The ballistic conductance counts the open channels at 300 K, and isn't a resistivity. It hasn't been checked against measurements."], "members": [{"member": "0.45 nm, of NiSi4", "r²SCAN": 1.51, "PBEsol": 1.53, "RPBE": 1.52}, {"member": "0.72 nm, of Ni2Si6", "r²SCAN": 0.98, "PBEsol": 0.993, "RPBE": 0.975}, {"member": "1.26 nm, of Ni4Si10", "r²SCAN": 0.723, "PBEsol": 0.752, "RPBE": 0.769}, {"member": "1.79 nm, of Ni6Si14", "r²SCAN": 0.583, "PBEsol": 0.621, "RPBE": 0.662}, {"member": "2.87 nm, of Ni10Si22", "r²SCAN": 0.601, "PBEsol": 0.624, "RPBE": 0.602}], "agreement": {"margin": 0.02, "all methods": {"on_each_member's_sign": {"agree": 5, "disagree": 0}, "on_each_pair's_order": {"agree": 9, "disagree": 0, "too_close_to_tell": 1}}, "PBEsol against r²SCAN": {"on_each_member's_sign": {"agree": 5, "disagree": 0}, "on_each_pair's_order": {"agree": 9, "disagree": 0, "too_close_to_tell": 1}, "mean_difference": 0.0246, "mean_absolute_difference_as_percent_of_the_mean_size": 2.8, "mean_absolute_difference_in_changes_between_members_as_percent_of_their_mean_size": 2.6}, "RPBE against r²SCAN": {"on_each_member's_sign": {"agree": 5, "disagree": 0}, "on_each_pair's_order": {"agree": 9, "disagree": 0, "too_close_to_tell": 1}, "mean_difference": 0.0262, "mean_absolute_difference_as_percent_of_the_mean_size": 3.2, "mean_absolute_difference_in_changes_between_members_as_percent_of_their_mean_size": 9.5}}}, {"quantity": "the ballistic conductance per area along [001], in 1/(fΩ m²)", "methods_and_checks": ["Plane-wave DFT in VASP, for perfect, free-standing cuts through the crystal, relaxed in r²SCAN in their shortest repeat, and scaled to each other method's lattice. Sizes are nominal. The ballistic conductance counts the open channels at 300 K, and isn't a resistivity. It hasn't been checked against measurements."], "members": [{"member": "0.45 nm, of NiSi4", "r²SCAN": 1.48, "PBEsol": 1.49, "RPBE": 1.5}, {"member": "0.72 nm, of Ni2Si6", "r²SCAN": 1.04, "PBEsol": 1.05, "RPBE": 1.03}, {"member": "1.26 nm, of Ni4Si10", "r²SCAN": 0.726, "PBEsol": 0.76, "RPBE": 0.781}, {"member": "1.79 nm, of Ni6Si14", "r²SCAN": 0.585, "PBEsol": 0.62, "RPBE": 0.662}, {"member": "2.87 nm, of Ni10Si22", "r²SCAN": 0.577, "PBEsol": 0.591, "RPBE": 0.576}], "agreement": {"margin": 0.02, "all methods": {"on_each_member's_sign": {"agree": 5, "disagree": 0}, "on_each_pair's_order": {"agree": 9, "disagree": 0, "too_close_to_tell": 1}}, "PBEsol against r²SCAN": {"on_each_member's_sign": {"agree": 5, "disagree": 0}, "on_each_pair's_order": {"agree": 9, "disagree": 0, "too_close_to_tell": 1}, "mean_difference": 0.0206, "mean_absolute_difference_as_percent_of_the_mean_size": 2.3, "mean_absolute_difference_in_changes_between_members_as_percent_of_their_mean_size": 3.3}, "RPBE against r²SCAN": {"on_each_member's_sign": {"agree": 5, "disagree": 0}, "on_each_pair's_order": {"agree": 9, "disagree": 0, "too_close_to_tell": 1}, "mean_difference": 0.0282, "mean_absolute_difference_as_percent_of_the_mean_size": 3.7, "mean_absolute_difference_in_changes_between_members_as_percent_of_their_mean_size": 10.2}}}, {"quantity": "the excess energy over the bulk and any surplus element, for the nominal surface, as a mean of both faces, in J/m²", "methods_and_checks": ["Plane-wave DFT in VASP, for perfect, free-standing cuts through the crystal, relaxed in r²SCAN in their shortest repeat, and scaled to each other method's lattice. Sizes are nominal. The ballistic conductance counts the open channels at 300 K, and isn't a resistivity. It hasn't been checked against measurements."], "members": [{"member": "0.45 nm, of NiSi4", "r²SCAN": 1.86, "PBEsol": 1.67, "RPBE": 1.49}, {"member": "0.72 nm, of Ni2Si6", "r²SCAN": 1.7, "PBEsol": 1.53, "RPBE": 1.37}, {"member": "1.26 nm, of Ni4Si10", "r²SCAN": 1.65, "PBEsol": 1.47, "RPBE": 1.32}, {"member": "1.79 nm, of Ni6Si14", "r²SCAN": 1.67, "PBEsol": 1.5, "RPBE": 1.35}, {"member": "2.87 nm, of Ni10Si22", "r²SCAN": 1.65, "PBEsol": 1.49, "RPBE": 1.33}], "agreement": {"margin": 0.03, "all methods": {"on_each_member's_sign": {"agree": 5, "disagree": 0}, "on_each_pair's_order": {"agree": 6, "disagree": 0, "too_close_to_tell": 4}}, "PBEsol against r²SCAN": {"on_each_member's_sign": {"agree": 5, "disagree": 0}, "on_each_pair's_order": {"agree": 6, "disagree": 0, "too_close_to_tell": 4}, "mean_difference": -0.174, "mean_absolute_difference_as_percent_of_the_mean_size": 10.2, "mean_absolute_difference_in_changes_between_members_as_percent_of_their_mean_size": 14.9}, "RPBE against r²SCAN": {"on_each_member's_sign": {"agree": 5, "disagree": 0}, "on_each_pair's_order": {"agree": 6, "disagree": 0, "too_close_to_tell": 4}, "mean_difference": -0.334, "mean_absolute_difference_as_percent_of_the_mean_size": 19.6, "mean_absolute_difference_in_changes_between_members_as_percent_of_their_mean_size": 23.4}}}]}